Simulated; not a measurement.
{"formula": "La6Si2AsTe3", "space_group": "C2/m", "property": "orbital make-up of the electronic states", "method": {"name": "r²SCAN+rVV10, with Löwdin's projections of the states", "program": "our DFT code", "known_error": "In our tests on 61 crystals, our DFT code and VASP agreed within 0.05 eV on a centre and 1 point on a share nine times in ten, but another choice of orbitals often changes a share by 10 to 60% of itself, and typically moves a centre by 0.1 eV, or by 0.3 for an early metal's d and 0.7 for a metal's p."}, "notes": ["Our DFT code projects the states on free atoms' orbitals, made orthogonal by Löwdin's method, and our own script averages over energy, so counts and shares are approximate.", "A shell's centre is the mean energy of the middle 80% of its filled states, over all its element's atoms, and its marks are the means around their 10% and 90% points. Its count includes its share of the bonds, so a formally empty shell has one too.", "Densities of states are of both spins, and are converged to about 5%, except beside narrow peaks and in dips. Those at the Fermi level are averaged over about 0.1 eV, so beside a steep edge they take in its tail.", "The rest of the states lies in shells that aren't named, such as most elements' outer s, or in no orbital, as between the atoms. Most metals' empty p shells aren't projected on, so their neighbours' counts and shares take in part of that weight.", "The d shell of La is wide enough to take in part of the neighbours' states, so its weight in the filled states and at the Fermi level can be too high.", "The f shell of La is empty in the free atom, so its count is mixed in from other states, and its weight in the filled states and at the Fermi level depends much on the projection.", "These states are calculated without spin–orbit coupling, which would split Te 5p."], "values": {"filled_shells": {"La 5d": {"electrons_per_atom": 2.0, "centre_eV": null, "lower_mark_eV": null, "upper_mark_eV": -0.8}, "La 4f": {"electrons_per_atom": 0.2, "centre_eV": -1.83, "lower_mark_eV": -4.6, "upper_mark_eV": -0.6}, "Si 3p": {"electrons_per_atom": 3.1, "centre_eV": -1.19, "lower_mark_eV": -1.9, "upper_mark_eV": -0.9}, "As 4s": {"electrons_per_atom": 1.5, "centre_eV": -10.35, "lower_mark_eV": -10.4, "upper_mark_eV": -10.3}, "As 4p": {"electrons_per_atom": 3.8, "centre_eV": -2.35, "lower_mark_eV": -3.3, "upper_mark_eV": -1.9}, "Te 5s": {"electrons_per_atom": 1.6, "centre_eV": -11.64, "lower_mark_eV": -11.8, "upper_mark_eV": -11.5}, "Te 5p": {"electrons_per_atom": 4.5, "centre_eV": -3.38, "lower_mark_eV": -4.1, "upper_mark_eV": -2.3}}, "states_at_the_fermi_level_per_eV_per_atom": 0.24, "mean_states_per_eV_per_atom_in_ranges_from_the_fermi_level": {"−1.5 to 0 eV": 0.63, "−0.3 to 0 eV": 0.19, "0 to 0.3 eV": 0.35, "0 to 1.5 eV": 0.63}, "shares_at_the_fermi_level_percent": {"La 5d": 74, "La 4f": 8, "Si 3p": 7, "Te 5p": 5, "As 4p": 1, "the rest": 4}, "states_at_the_fermi_level_per_eV_per_atom_of_its_element": {"La 5d": 0.36, "La 4f": 0.04, "Si 3p": 0.1, "As 4s": 0.001, "As 4p": 0.043, "Te 5s": 0.001, "Te 5p": 0.047}}, "structure": {"cell": {"a": 19.69, "b": 4.458, "c": 9.059, "beta": 104.5}, "sites": [["La", "4i", 0.1622, 0, 0.0996], ["La", "4i", 0.1725, 0, 0.5689], ["La", "4i", 0.4928, 0, 0.7622], ["Si", "4i", 0.3343, 0, 0.6686], ["As", "2a", 0, 0, 0], ["Te", "2c", 0, 0, 0.5], ["Te", "4i", 0.3345, 0, 0.1664]], "relaxed_in": "r²SCAN+rVV10", "starting_structure": "a guess, made by putting other elements into a known structure and scaling its cell"}, "ground_state": {"method": "r²SCAN+rVV10", "program": "our DFT code", "energy_above_hull_meV_per_atom": 4, "magnetic_order": "none"}, "notes_on_the_results": {"notes": ["Part of La 5d lies far down, among the s bands, which pull its lower mark down to −7.3 eV, and can pull its centre too, which comes out at −2.48 eV, so neither is given as a value.", "Energies are from the Fermi level, and states are counted down to −12 eV, or −17 for La 5d, Si 3p, As 4s, As 4p, Te 5s and Te 5p. A shell may have gaps between its marks, so its centre is a mean and needn't be a level. Weight in a distant band can pull a mark far out, and the centre too.", "Within 1.5 eV of the Fermi level the density of states, per eV and atom and averaged over about 0.1 eV, is highest (1.78) at −1.10 eV. It stays above half of that from −1.28 to −0.88 eV. Within 1.5 eV of the Fermi level it is lowest (0.068) at −0.55 eV."]}, "run_times": {"this_property": ["Our DFT code, r²SCAN+rVV10 single point with density of states (12 atoms, 256 k-points, 1,800-point k-mesh for the density of states): 2.1 min on 16 vCPUs (AMD EPYC)."]}}